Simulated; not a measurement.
{"series": "Adsorption of fluorinating gases on bare NiSi(010), in the setting Pnma, whose b is the shortest axis", "what_changes": "the gas", "about": "These values are gathered from the members' own records, and the series may have further members that aren't given here. A pair of members is compared in the methods that have both. The methods disagree on it if two put it in opposite orders, each by more than any stated margin, and it's otherwise too close to tell if one is within that margin. Signs are counted likewise. A percentage is null where the mean size is within the margin. Agreement between methods doesn't show that they're right.", "quantities": [{"quantity": "adsorption energy, in eV", "methods_and_checks": ["Plane-wave PAW DFT, with one adsorbate in a periodic slab's cell. A learned potential proposed the poses, r²SCAN+rVV10 relaxed the best, and the other functionals took its lowest structure, which they relaxed again on metals and left as it was elsewhere, so another form may be lower in them. Each value is for the lowest structure found in which the adsorbate stays whole, counted from the clean slab and the free adsorbate, and is negative for binding. A member that reacted in every start, or in effect in its lowest structure, is missing. Reactions weren't searched for and no barrier was calculated, so a member with no remark on a lower product may be only metastable too. Members can also differ in their cell, as each one's coverage shows, and unlike surfaces in their slab's thickness and in how fully they're ended."], "members": [{"member": "HF", "note": "0.9 per nm²; F partly bonded to the surface's Ni at 2.30 Å; counted from a metastable form of the clean slab; the search also met a lower product of a reaction, at -2.55 eV in r²SCAN+rVV10; its class is unchecked against measurements", "r²SCAN+rVV10": -0.36, "rev-vdW-DF2": -0.21, "vdW-DF2": -0.18}, {"member": "NF3", "note": "0.9 per nm²; N bonded to the surface's Ni at 2.04 Å; counted from a metastable form of the clean slab; the search also met a lower product of a reaction, at -12.23 eV in r²SCAN+rVV10; its class is unchecked against measurements; its own record has a doubt", "r²SCAN+rVV10": -0.45, "rev-vdW-DF2": -0.29}, {"member": "SF4", "note": "0.9 per nm²; F bonded to the surface's Ni at 2.06 Å; counted from a metastable form of the clean slab; the search also met a lower product of a reaction, at -5.68 eV in r²SCAN+rVV10; its class is unchecked against measurements", "r²SCAN+rVV10": -1.37, "rev-vdW-DF2": -1.1, "vdW-DF2": -0.81}, {"member": "SF6", "note": "0.9 per nm²; no bond to the surface; counted from a metastable form of the clean slab; the search also met a lower product of a reaction, at -7.09 eV in r²SCAN+rVV10; its class is unchecked against measurements", "r²SCAN+rVV10": -0.26, "rev-vdW-DF2": -0.19}], "agreement": {"margin": 0.05, "all methods": {"on_each_member's_sign": {"agree": 4, "disagree": 0}, "on_each_pair's_order": {"agree": 5, "disagree": 0, "too_close_to_tell": 1}}, "rev-vdW-DF2 against r²SCAN+rVV10": {"on_each_member's_sign": {"agree": 4, "disagree": 0}, "on_each_pair's_order": {"agree": 5, "disagree": 0, "too_close_to_tell": 1}, "mean_difference": 0.163, "mean_absolute_difference_as_percent_of_the_mean_size": 26.6, "mean_absolute_difference_in_changes_between_members_as_percent_of_their_mean_size": 17.8}, "vdW-DF2 against r²SCAN+rVV10": {"on_each_member's_sign": {"agree": 2, "disagree": 0}, "on_each_pair's_order": {"agree": 1, "disagree": 0}, "mean_difference": 0.37, "mean_absolute_difference_as_percent_of_the_mean_size": 42.8, "mean_absolute_difference_in_changes_between_members_as_percent_of_their_mean_size": 37.6}}}]}